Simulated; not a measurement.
{"material": "R-3m Bi₄Se₃(0001) on Pnma SrCO₃(100)", "family": "metals on semiconductors and insulators", "design": {"substrate": "SrCO3", "film": "Bi4Se3", "fit": 1}, "method": "One abrupt interface between two stoichiometric slabs in vacuum, at 0 K, with the film strained to the substrate. Indices are on the axes of each space group's standard setting. Each crystal was relaxed beforehand in r²SCAN+rVV10 in VASP. The learned potential PET-MAD ranked its faces and endings, and with D3 chose the arrangement, and but for magnetic metals and some other magnets set the film's thinning and inner displacements and each slab's far face, which DFT holds as they are. r²SCAN+rVV10 in our DFT code (PAW, 480 eV, dipole correction) relaxed up to 6 Å on each side of the interface, and the same atoms of each slab alone, for up to three pairs of endings. The values are those of the pair with the highest work of separation less the cost of its two cuts, which is the potential's less what the bare slabs gain in DFT. Band edges are those of the unstrained bulk crystals in HSE06, plus any spin–orbit shift from r²SCAN in VASP, lined up by the atoms' potentials in each slab's middle, and followed to the interface along any field there.", "check_against_measurements": {"summary": "The barriers were compared with published measurements on 249 pairs, whatever face was measured and with a pair's two barriers related by its measured gap, and were 0.45 eV off for electrons and 0.53 for holes (root mean square), with the largest misses on wide gaps. Their differences between two substrates under one metal beat predicting none, though for electrons only narrowly without the gaps of over 5 eV, but those between two metals on one substrate didn't: they were 0.44 eV off against 0.38, though 70% of those measured at 0.2 eV or more had the right sign. The works were compared with those of 62 pairs, mostly from liquid drops on ceramics or glass and then raised by 28% (the median by which the solid metals' calculated surface energies exceed their liquids' measured surface tensions), and were 0.76 J/m² too high on average, most of all on nitrides, SiC and diamond, and their differences were worse than predicting none (1.04 against 0.54 J/m²). The dipole is unchecked. Where two metals' barriers were calculated to differ by 0.65 eV or more, the measured difference was typically a third of that, so a ranking of metals is the calculation's, and may not hold in real contacts. The 25 electron barriers that were calculated at 0.6 eV or less, with 1.5 eV or more for holes, were 0.5 eV too low on average. About a fifth of the library was added after this comparison: most of its magnets, ordered alloys and semimetals, every crystal of over 24 atoms, and those with Pr, Nd or a noble gas. Eleven electron barriers with those metals, seven of them Cr's, were then 0.77 eV off, or 0.43 without Cr on BN, which was 2.2 eV too low. Three more were stopped unfinished.", "properties": {"electron barrier": {"bar": "missed, with an error in a change of substrate of 0.63 eV, against a bar of 0.40 and 1.31 for predicting no change", "least_change_taken_as_resolved": "0.65 eV"}, "hole barrier": {"bar": "missed, with an error in a change of substrate of 0.80 eV, against a bar of 0.40 and 1.71 for predicting no change", "least_change_taken_as_resolved": "0.8 eV"}}, "failed": {"a barrier's change between two metals on one substrate": "an error of 0.44 eV, against a bar of 0.40 and 0.38 for predicting no change", "work of separation": "an error in a change of 1.04 J/m², against a bar of 0.45 and 0.54 for predicting no change"}}, "known_limit": "Against measurements of liquid metals on crystals with a gap, this method's works of separation did worse than predicting no change. They are those of ideal, clean faces, and can be many times the measured ones, above all on diamond, SiC and nitrides.", "warnings": ["Nothing tests how far the two crystals would react in time, or whether this interface could be grown. Other faces, endings or oxygen contents can give very different values."], "caution": "Some of these results are doubtful; see the notes after them.", "substrate": {"formula": "SrCO3", "space_group": "Pnma", "lattice_lengths_A": [5.914, 5.107, 8.407], "face": "(100)", "cells_in_the_ending": 1, "outer_planes_before_relaxing": "CO₃, Sr₂ at 1.0 Å, CO₃ at 1.9 Å, CO₃ at 3.0 Å", "on_the_relaxed_bare_face": "each element's outermost atom lies at a depth of 0.0 Å for C, 0.0 Å for O and 0.8 Å for Sr", "hse06_gap_eV": 6.4, "r2scan_rvv10_gap_without_spin_orbit_coupling_eV": 5.05, "spin_orbit_coupling_included": true, "bare_ionisation_energy_eV": 7.28, "bare_electron_affinity_eV": 0.88}, "film": {"formula": "Bi4Se3", "space_group": "R-3m", "lattice_lengths_A": [4.275, 4.275, 40.73], "face": "(0001)", "cells_in_the_ending": 1, "outer_planes_before_relaxing": "Bi, Bi at 1.7 Å", "on_the_relaxed_bare_face": "each element's outermost atom lies at a depth of 0.0 Å for Bi and 4.2 Å for Se", "note": "The lattice lengths are the unstrained crystal's, and the bare levels the strained film's.", "bare_work_function_eV": 4.5}, "fit": "8 cells of Bi₄Se₃(0001) on 3 of SrCO₃(100), with [1-210] along [001], in 128.8 Å² and 266 atoms; the film is strained by +3.5% and −1.7% in the plane and −1.2% along its normal", "values": {"electron_barrier_eV": 3.39, "hole_barrier_eV": 3.01, "work_of_separation_J_per_m2": 0.27, "shortest_distance_across_A": 3.08, "interface_dipole_eV": 0.23}, "standard_errors": {"electron_barrier_eV": 0.12, "hole_barrier_eV": 0.12, "interface_dipole_eV": 0.12}, "definitions": {"electron_barrier_eV": "The substrate's conduction edge less the Fermi level.", "hole_barrier_eV": "The Fermi level less the substrate's valence edge.", "work_of_separation_J_per_m2": "The energy to part the interface into two relaxed slabs, with the film still strained.", "shortest_distance_across_A": "The shortest distance between an atom of the substrate and one of the film.", "interface_dipole_eV": "How far joining raises the film's levels against the substrate's, from where a common vacuum level puts them.", "standard_errors": "Rough allowances for tied endings, a field in a slab, charge in r²SCAN's bands or a semimetal's gap on the k-mesh. They aren't statistical, and leave out the method's own error."}, "search": ["the learned potential PET-MAD, with D3's dispersion, relaxed 32 placings of 2 pairs of endings, and has a work of separation of 0.29 J/m² for this one", "SrCO₃ ends, before relaxing and in one cell of its face, in CO₃, Sr₂ at 1.0 Å, CO₃ at 1.9 Å, CO₃ at 3.0 Å", "Bi₄Se₃ ends, before relaxing and in one cell of its face, in Bi, Bi at 1.7 Å"], "other_endings": ["in the same DFT with Bi₄Se₃ ending in Se, Bi at 1.5 Å, which ranks 0.04 J/m² behind: electron barrier 4.32 eV, hole barrier 2.09 eV, dipole −0.11 eV and work of separation 0.23 J/m², with a bare work function of 5.09 eV for Bi₄Se₃ and Se–C nearest across (its joined cell's furthest atom, of O, moved 0.31 Å)"], "bonding": "shortest distance across 3.08 Å (Bi–C, the film's atom first); contacts within 1.17 times their covalent radii and 0.7 Å of both atoms' shortest: Bi–Sr 1.6 per nm² at 3.92–3.93 Å", "structure": {"cell_A": [[0.0, 8.407, 0.0], [-15.322, 0.0, 0.0], [0.0, 0.0, 48.0]], "symbols": "C O O O Sr Sr O O O C C O O O Sr Sr O O O C C O O O Sr Sr O O O C C O O O Sr Sr O O O C C O O O Sr Sr O O O C C O O O Sr Sr O O O C C O O O Sr Sr O O O C C O O O Sr Sr O O O C C O O O Sr Sr O O O C C O O O Sr Sr O O O C C O O O Sr Sr O O O C C O O O Sr Sr O O O C C O O O Sr Sr O O O C C O O O Sr Sr O O O C C O O O Sr Sr O O O C C O O O Sr Sr O O O C C O O O Sr Sr O O O C C O O O Sr Sr O O O C C O O O Sr Sr O O O C C O O O Sr Sr O O O C C O O O Sr Sr O O O C Se Bi Se Bi Se Bi Bi Se Bi Se Bi Se Bi Bi Se Bi Se Bi Se Bi Bi Se Bi Se Bi Se Bi Bi Se Bi Se Bi Se Bi Bi Se Bi Se Bi Se Bi Bi Se Bi Se Bi Se Bi Bi Se Bi Se Bi Se Bi Bi", "substrate_atoms": 210, "positions_from_the_learned_potential_A": [[-8.93, 2.13, 7.41], [-10.04, 2.79, 7.45], [-7.82, 2.79, 7.48], [-8.93, 0.85, 7.41], [-8.94, 4.83, 8.42], [-6.38, 0.88, 8.25], [-6.39, 5.0, 9.21], [-5.27, 6.92, 9.12], [-7.5, 6.92, 9.12], [-6.39, 6.29, 9.17], [-8.94, 2.18, 10.34], [-10.05, 1.54, 10.33], [-7.82, 1.54, 10.34], [-8.93, 3.46, 10.45], [-8.94, 7.73, 11.16], [-6.38, 3.51, 11.31], [-6.38, 7.68, 12.11], [-5.27, 5.75, 12.18], [-7.5, 5.75, 12.18], [-6.38, 6.4, 12.18], [-8.94, 2.03, 13.26], [-10.06, 2.68, 13.26], [-7.82, 2.68, 13.26], [-8.94, 0.74, 13.32], [-8.94, 4.91, 14.17], [-6.38, 0.7, 14.25], [-6.38, 4.94, 15.1], [-5.27, 6.88, 15.16], [-7.5, 6.88, 15.16], [-6.38, 6.23, 15.16], [-8.94, 2.18, 16.21], [-10.06, 1.53, 16.22], [-7.82, 1.53, 16.22], [-8.94, 3.46, 16.28], [-8.94, 7.7, 17.13], [-6.38, 3.5, 17.21], [-6.38, 7.67, 18.06], [-5.27, 5.73, 18.12], [-7.5, 5.73, 18.12], [-6.38, 6.38, 18.12], [-8.94, 2.03, 19.17], [-10.06, 2.68, 19.17], [-7.82, 2.68, 19.17], [-8.94, 0.74, 19.23], [-8.94, 4.91, 20.08], [-6.38, 0.7, 20.17], [-6.38, 4.94, 21.02], [-5.27, 6.88, 21.08], [-7.5, 6.88, 21.08], [-6.38, 6.23, 21.08], [-8.93, 2.19, 22.17], [-10.05, 1.54, 22.16], [-7.82, 1.54, 22.17], [-8.93, 3.47, 22.24], [-8.94, 7.72, 23.01], [-6.38, 3.51, 23.14], [-6.38, 7.66, 23.92], [-5.27, 5.74, 24.01], [-7.5, 5.73, 24.0], [-6.38, 6.38, 24.0], [-8.93, 2.06, 25.16], [-10.05, 2.7, 25.18], [-7.82, 2.71, 25.21], [-8.93, 0.78, 25.17], [-8.95, 5.02, 25.99], [-6.39, 0.62, 25.95], [-6.31, 4.99, 26.92], [-5.26, 6.97, 26.91], [-7.49, 6.9, 26.87], [-6.36, 6.28, 26.92], [-3.83, 2.13, 7.41], [-4.94, 2.79, 7.45], [-2.72, 2.79, 7.48], [-3.82, 0.85, 7.41], [-3.83, 4.83, 8.42], [-1.28, 0.88, 8.25], [-1.28, 5.0, 9.21], [-0.16, 6.92, 9.12], [-2.39, 6.92, 9.12], [-1.28, 6.29, 9.17], [-3.83, 2.18, 10.34], [-4.94, 1.54, 10.33], [-2.72, 1.54, 10.34], [-3.83, 3.46, 10.45], [-3.83, 7.73, 11.16], [-1.28, 3.51, 11.31], [-1.28, 7.68, 12.11], [-0.16, 5.75, 12.18], [-2.39, 5.75, 12.18], [-1.28, 6.4, 12.18], [-3.83, 2.03, 13.26], [-4.95, 2.68, 13.26], [-2.71, 2.68, 13.26], [-3.83, 0.74, 13.32], [-3.83, 4.91, 14.17], [-1.28, 0.7, 14.25], [-1.28, 4.94, 15.1], [-0.16, 6.88, 15.16], [-2.4, 6.88, 15.16], [-1.28, 6.23, 15.16], [-3.83, 2.18, 16.21], [-4.95, 1.53, 16.22], [-2.71, 1.53, 16.22], [-3.83, 3.46, 16.28], [-3.83, 7.7, 17.13], [-1.28, 3.5, 17.21], [-1.28, 7.67, 18.06], [-0.16, 5.73, 18.12], [-2.4, 5.73, 18.12], [-1.28, 6.38, 18.12], [-3.83, 2.03, 19.17], [-4.95, 2.68, 19.17], [-2.71, 2.68, 19.17], [-3.83, 0.74, 19.23], [-3.83, 4.91, 20.08], [-1.28, 0.7, 20.17], [-1.28, 4.94, 21.02], [-0.16, 6.88, 21.08], [-2.4, 6.88, 21.08], [-1.28, 6.23, 21.08], [-3.83, 2.19, 22.17], [-4.94, 1.54, 22.17], [-2.72, 1.54, 22.18], [-3.83, 3.47, 22.24], [-3.83, 7.72, 23.01], [-1.28, 3.51, 23.14], [-1.28, 7.66, 23.92], [-0.16, 5.74, 24.0], [-2.39, 5.74, 24.0], [-1.28, 6.38, 24.0], [-3.83, 2.05, 25.18], [-4.95, 2.69, 25.21], [-2.72, 2.69, 25.21], [-3.83, 0.76, 25.19], [-3.83, 5.01, 26.0], [-1.27, 0.62, 25.95], [-1.33, 5.0, 26.89], [-0.17, 6.91, 26.87], [-2.4, 6.96, 26.9], [-1.3, 6.28, 26.91], [-14.04, 2.13, 7.41], [-15.15, 2.79, 7.45], [-12.93, 2.79, 7.48], [-14.04, 0.85, 7.41], [-14.05, 4.83, 8.42], [-11.49, 0.88, 8.25], [-11.49, 5.0, 9.21], [-10.38, 6.92, 9.12], [-12.61, 6.92, 9.12], [-11.49, 6.29, 9.17], [-14.04, 2.18, 10.34], [-15.16, 1.54, 10.33], [-12.93, 1.54, 10.34], [-14.04, 3.46, 10.45], [-14.04, 7.73, 11.16], [-11.49, 3.51, 11.31], [-11.49, 7.68, 12.11], [-10.38, 5.75, 12.18], [-12.61, 5.75, 12.18], [-11.49, 6.4, 12.18], [-14.05, 2.03, 13.26], [-15.16, 2.68, 13.26], [-12.93, 2.68, 13.26], [-14.05, 0.74, 13.32], [-14.05, 4.91, 14.17], [-11.49, 0.7, 14.25], [-11.49, 4.94, 15.1], [-10.37, 6.88, 15.16], [-12.61, 6.88, 15.16], [-11.49, 6.23, 15.16], [-14.05, 2.18, 16.21], [-15.16, 1.53, 16.22], [-12.93, 1.53, 16.22], [-14.05, 3.46, 16.28], [-14.05, 7.7, 17.13], [-11.49, 3.5, 17.21], [-11.49, 7.67, 18.06], [-10.37, 5.73, 18.12], [-12.61, 5.73, 18.12], [-11.49, 6.38, 18.12], [-14.05, 2.03, 19.17], [-15.16, 2.68, 19.17], [-12.93, 2.68, 19.17], [-14.05, 0.74, 19.23], [-14.05, 4.91, 20.08], [-11.49, 0.7, 20.17], [-11.49, 4.94, 21.02], [-10.37, 6.88, 21.08], [-12.61, 6.88, 21.08], [-11.49, 6.23, 21.08], [-14.05, 2.19, 22.17], [-15.16, 1.54, 22.17], [-12.93, 1.54, 22.17], [-14.05, 3.47, 22.24], [-14.04, 7.72, 23.01], [-11.49, 3.52, 23.14], [-11.49, 7.67, 23.9], [-10.38, 5.74, 23.98], [-12.6, 5.74, 23.98], [-11.49, 6.38, 23.98], [-14.05, 2.07, 25.17], [-15.17, 2.7, 25.21], [-12.94, 2.71, 25.18], [-14.05, 0.78, 25.17], [-14.04, 5.03, 26.0], [-11.49, 0.65, 25.93], [-11.49, 5.02, 26.83], [-10.38, 6.96, 26.81], [-12.6, 6.96, 26.81], [-11.49, 6.3, 26.82], [-7.34, 4.38, 40.59], [-8.64, 6.49, 39.15], [-9.97, 0.18, 37.28], [-7.47, 0.18, 35.48], [-8.79, 6.48, 33.99], [-10.1, 0.23, 31.45], [-7.68, 4.37, 29.67], [-3.51, 2.28, 40.59], [-4.81, 4.39, 39.15], [-6.14, 6.49, 37.28], [-3.64, 6.49, 35.48], [-4.95, 4.39, 34.0], [-6.32, 6.5, 31.29], [-3.8, 2.32, 29.56], [-7.34, 0.18, 40.59], [-8.64, 2.28, 39.15], [-9.97, 4.38, 37.28], [-7.47, 4.38, 35.48], [-8.76, 2.28, 34.0], [-10.12, 4.34, 31.49], [-7.67, 0.2, 29.63], [-3.51, 6.48, 40.59], [-4.81, 0.18, 39.15], [-6.14, 2.28, 37.28], [-3.64, 2.28, 35.48], [-4.95, 0.18, 34.0], [-6.27, 2.29, 31.32], [-3.81, 6.49, 29.58], [-15.0, 4.38, 40.59], [-0.98, 6.49, 39.15], [-2.31, 0.18, 37.28], [-15.13, 0.18, 35.48], [-1.14, 6.49, 33.99], [-2.49, 0.2, 31.27], [-15.27, 4.36, 29.69], [-11.17, 2.28, 40.59], [-12.47, 4.39, 39.15], [-13.8, 6.49, 37.28], [-11.3, 6.49, 35.48], [-12.62, 4.39, 34.0], [-14.03, 6.5, 31.43], [-11.47, 2.3, 29.72], [-15.0, 0.18, 40.59], [-0.98, 2.28, 39.15], [-2.31, 4.38, 37.28], [-15.13, 4.38, 35.48], [-1.11, 2.28, 34.0], [-2.49, 4.39, 31.32], [-15.24, 0.19, 29.65], [-11.17, 6.48, 40.59], [-12.47, 0.18, 39.15], [-13.8, 2.28, 37.28], [-11.3, 2.28, 35.48], [-12.6, 0.18, 34.0], [-13.97, 2.27, 31.44], [-11.45, 6.48, 29.88]], "relaxed_positions_A": [[-8.93, 2.13, 7.41], [-10.04, 2.79, 7.45], [-7.82, 2.79, 7.48], [-8.93, 0.85, 7.41], [-8.94, 4.83, 8.42], [-6.38, 0.88, 8.25], [-6.39, 5.0, 9.21], [-5.27, 6.92, 9.12], [-7.5, 6.92, 9.12], [-6.39, 6.29, 9.17], [-8.94, 2.18, 10.34], [-10.05, 1.54, 10.33], [-7.82, 1.54, 10.34], [-8.93, 3.46, 10.45], [-8.94, 7.73, 11.16], [-6.38, 3.51, 11.31], [-6.38, 7.68, 12.11], [-5.27, 5.75, 12.18], [-7.5, 5.75, 12.18], [-6.38, 6.4, 12.18], [-8.94, 2.03, 13.26], [-10.06, 2.68, 13.26], [-7.82, 2.68, 13.26], [-8.94, 0.74, 13.32], [-8.94, 4.91, 14.17], [-6.38, 0.7, 14.25], [-6.38, 4.94, 15.1], [-5.27, 6.88, 15.16], [-7.5, 6.88, 15.16], [-6.38, 6.23, 15.16], [-8.94, 2.18, 16.21], [-10.06, 1.53, 16.22], [-7.82, 1.53, 16.22], [-8.94, 3.46, 16.28], [-8.94, 7.7, 17.13], [-6.38, 3.5, 17.21], [-6.38, 7.67, 18.06], [-5.27, 5.73, 18.12], [-7.5, 5.73, 18.12], [-6.38, 6.38, 18.12], [-8.94, 2.03, 19.17], [-10.06, 2.68, 19.17], [-7.82, 2.68, 19.17], [-8.94, 0.74, 19.23], [-8.94, 4.91, 20.08], [-6.38, 0.7, 20.17], [-6.38, 4.94, 21.02], [-5.27, 6.88, 21.08], [-7.5, 6.88, 21.08], [-6.38, 6.23, 21.08], [-8.94, 2.19, 22.15], [-10.05, 1.54, 22.15], [-7.82, 1.54, 22.15], [-8.94, 3.47, 22.22], [-8.94, 7.72, 23.02], [-6.38, 3.51, 23.16], [-6.38, 7.67, 23.92], [-5.27, 5.74, 23.98], [-7.5, 5.74, 23.98], [-6.38, 6.38, 23.98], [-8.93, 2.05, 25.15], [-10.05, 2.7, 25.17], [-7.82, 2.7, 25.19], [-8.93, 0.76, 25.17], [-8.94, 5.02, 26.0], [-6.38, 0.63, 25.98], [-6.33, 4.98, 26.85], [-5.26, 6.95, 26.86], [-7.49, 6.9, 26.85], [-6.36, 6.27, 26.88], [-3.83, 2.13, 7.41], [-4.94, 2.79, 7.45], [-2.72, 2.79, 7.48], [-3.82, 0.85, 7.41], [-3.83, 4.83, 8.42], [-1.28, 0.88, 8.25], [-1.28, 5.0, 9.21], [-0.16, 6.92, 9.12], [-2.39, 6.92, 9.12], [-1.28, 6.29, 9.17], [-3.83, 2.18, 10.34], [-4.94, 1.54, 10.33], [-2.72, 1.54, 10.34], [-3.83, 3.46, 10.45], [-3.83, 7.73, 11.16], [-1.28, 3.51, 11.31], [-1.28, 7.68, 12.11], [-0.16, 5.75, 12.18], [-2.39, 5.75, 12.18], [-1.28, 6.4, 12.18], [-3.83, 2.03, 13.26], [-4.95, 2.68, 13.26], [-2.71, 2.68, 13.26], [-3.83, 0.74, 13.32], [-3.83, 4.91, 14.17], [-1.28, 0.7, 14.25], [-1.28, 4.94, 15.1], [-0.16, 6.88, 15.16], [-2.4, 6.88, 15.16], [-1.28, 6.23, 15.16], [-3.83, 2.18, 16.21], [-4.95, 1.53, 16.22], [-2.71, 1.53, 16.22], [-3.83, 3.46, 16.28], [-3.83, 7.7, 17.13], [-1.28, 3.5, 17.21], [-1.28, 7.67, 18.06], [-0.16, 5.73, 18.12], [-2.4, 5.73, 18.12], [-1.28, 6.38, 18.12], [-3.83, 2.03, 19.17], [-4.95, 2.68, 19.17], [-2.71, 2.68, 19.17], [-3.83, 0.74, 19.23], [-3.83, 4.91, 20.08], [-1.28, 0.7, 20.17], [-1.28, 4.94, 21.02], [-0.16, 6.88, 21.08], [-2.4, 6.88, 21.08], [-1.28, 6.23, 21.08], [-3.83, 2.19, 22.15], [-4.95, 1.54, 22.15], [-2.72, 1.54, 22.15], [-3.83, 3.47, 22.22], [-3.83, 7.72, 23.02], [-1.28, 3.51, 23.16], [-1.28, 7.67, 23.92], [-0.16, 5.74, 23.98], [-2.39, 5.74, 23.98], [-1.28, 6.38, 23.98], [-3.83, 2.05, 25.15], [-4.95, 2.69, 25.17], [-2.71, 2.69, 25.17], [-3.83, 0.76, 25.17], [-3.83, 5.0, 26.0], [-1.28, 0.62, 25.98], [-1.32, 4.98, 26.83], [-0.17, 6.9, 26.85], [-2.39, 6.95, 26.88], [-1.29, 6.27, 26.87], [-14.04, 2.13, 7.41], [-15.15, 2.79, 7.45], [-12.93, 2.79, 7.48], [-14.04, 0.85, 7.41], [-14.05, 4.83, 8.42], [-11.49, 0.88, 8.25], [-11.49, 5.0, 9.21], [-10.38, 6.92, 9.12], [-12.61, 6.92, 9.12], [-11.49, 6.29, 9.17], [-14.04, 2.18, 10.34], [-15.16, 1.54, 10.33], [-12.93, 1.54, 10.34], [-14.04, 3.46, 10.45], [-14.04, 7.73, 11.16], [-11.49, 3.51, 11.31], [-11.49, 7.68, 12.11], [-10.38, 5.75, 12.18], [-12.61, 5.75, 12.18], [-11.49, 6.4, 12.18], [-14.05, 2.03, 13.26], [-15.16, 2.68, 13.26], [-12.93, 2.68, 13.26], [-14.05, 0.74, 13.32], [-14.05, 4.91, 14.17], [-11.49, 0.7, 14.25], [-11.49, 4.94, 15.1], [-10.37, 6.88, 15.16], [-12.61, 6.88, 15.16], [-11.49, 6.23, 15.16], [-14.05, 2.18, 16.21], [-15.16, 1.53, 16.22], [-12.93, 1.53, 16.22], [-14.05, 3.46, 16.28], [-14.05, 7.7, 17.13], [-11.49, 3.5, 17.21], [-11.49, 7.67, 18.06], [-10.37, 5.73, 18.12], [-12.61, 5.73, 18.12], [-11.49, 6.38, 18.12], [-14.05, 2.03, 19.17], [-15.16, 2.68, 19.17], [-12.93, 2.68, 19.17], [-14.05, 0.74, 19.23], [-14.05, 4.91, 20.08], [-11.49, 0.7, 20.17], [-11.49, 4.94, 21.02], [-10.37, 6.88, 21.08], [-12.61, 6.88, 21.08], [-11.49, 6.23, 21.08], [-14.05, 2.19, 22.15], [-15.16, 1.54, 22.15], [-12.93, 1.54, 22.15], [-14.05, 3.47, 22.22], [-14.04, 7.72, 23.03], [-11.49, 3.51, 23.15], [-11.49, 7.67, 23.9], [-10.38, 5.74, 23.96], [-12.61, 5.74, 23.96], [-11.49, 6.38, 23.96], [-14.05, 2.05, 25.16], [-15.17, 2.7, 25.19], [-12.93, 2.69, 25.17], [-14.05, 0.76, 25.17], [-14.04, 5.02, 26.0], [-11.49, 0.63, 25.96], [-11.49, 4.99, 26.78], [-10.38, 6.93, 26.79], [-12.6, 6.93, 26.78], [-11.49, 6.28, 26.8], [-7.31, 4.39, 40.53], [-8.61, 6.49, 39.1], [-9.94, 0.18, 37.22], [-7.44, 0.18, 35.42], [-8.75, 6.49, 33.91], [-10.14, 0.25, 31.46], [-7.7, 4.36, 29.67], [-3.48, 2.28, 40.53], [-4.78, 4.39, 39.1], [-6.11, 6.49, 37.22], [-3.61, 6.49, 35.42], [-4.91, 4.39, 33.92], [-6.34, 6.49, 31.29], [-3.83, 2.3, 29.56], [-7.31, 0.18, 40.53], [-8.61, 2.29, 39.1], [-9.94, 4.39, 37.22], [-7.44, 4.39, 35.42], [-8.73, 2.28, 33.93], [-10.15, 4.34, 31.48], [-7.7, 0.2, 29.64], [-3.48, 6.49, 40.53], [-4.78, 0.18, 39.1], [-6.11, 2.28, 37.22], [-3.61, 2.28, 35.42], [-4.92, 0.18, 33.91], [-6.31, 2.28, 31.33], [-3.82, 6.49, 29.58], [-14.97, 4.39, 40.53], [-0.95, 6.49, 39.1], [-2.28, 0.18, 37.22], [-15.1, 0.18, 35.42], [-1.1, 6.49, 33.92], [-2.5, 0.2, 31.26], [-15.27, 4.35, 29.69], [-11.14, 2.28, 40.53], [-12.44, 4.39, 39.1], [-13.77, 6.49, 37.22], [-11.27, 6.49, 35.42], [-12.59, 4.38, 33.93], [-14.04, 6.49, 31.42], [-11.49, 2.3, 29.72], [-14.97, 0.18, 40.53], [-0.95, 2.29, 39.1], [-2.28, 4.39, 37.22], [-15.1, 4.39, 35.42], [-1.09, 2.28, 33.92], [-2.51, 4.38, 31.31], [-15.25, 0.2, 29.65], [-11.14, 6.49, 40.53], [-12.44, 0.18, 39.1], [-13.77, 2.28, 37.22], [-11.27, 2.28, 35.42], [-12.58, 0.19, 33.93], [-13.99, 2.27, 31.44], [-11.46, 6.49, 29.87]], "largest_force_eV_per_A": 0.06}, "notes_on_the_results": {"warnings": ["Bi₄Se₃ has few states at its Fermi level, which its faces, strain or doping can therefore move, and it's calculated without spin–orbit coupling. On this k-mesh its slab shows a gap of 0.24 eV, within which that level is unsure, and the standard errors allow half of it."]}, "run_times": ["structure search with the learned potential PET-MAD and D3 (266 atoms): 1,033 s on 16 vCPUs (AMD EPYC).", "r²SCAN+rVV10 potentials and edges of a bulk crystal in our DFT code (20 atoms): 7 s on 16 vCPUs (AMD EPYC).", "HSE06 band edges of a bulk crystal in our DFT code (20 atoms): 9 s on 16 vCPUs (AMD EPYC).", "r²SCAN+rVV10 relaxation of a slab in our DFT code, 5 runs (56 to 266 atoms): 70 to 2,230 s each on 16 vCPUs (Intel Xeon).", "r²SCAN+rVV10 single point of a slab in our DFT code, 3 runs (210 to 266 atoms): 266 to 608 s each on 60 vCPUs (Intel Xeon).", "r²SCAN+rVV10 single point of a slab in our DFT code, 2 runs (56 atoms): 63 to 73 s each on 16 vCPUs (Intel Xeon)."]}